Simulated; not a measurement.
{"formula": "SrMnAl9", "space_group": "P6_3/mmc", "property": "orbital make-up of the electronic states", "method": {"name": "r²SCAN, with Löwdin's projections of the states", "program": "our DFT code", "known_error": "In our tests on 61 crystals, our DFT code and VASP agreed within 0.05 eV on a centre and 1 point on a share nine times in ten, but another choice of orbitals often changes a share by 10 to 60% of itself, and typically moves a centre by 0.1 eV, or by 0.3 for an early metal's d and 0.7 for a metal's p."}, "notes": ["Our DFT code projects the states on free atoms' orbitals, made orthogonal by Löwdin's method, and our own script averages over energy, so counts and shares are approximate.", "A shell's centre is the mean energy of the middle 80% of its filled states, over all its element's atoms, and its marks are the means around their 10% and 90% points. Its count includes its share of the bonds, so a formally empty shell has one too.", "Energies are from the Fermi level, and states are counted down to −12 eV, or −17 for Al 3p. A shell may have gaps between its marks, so its centre is a mean and needn't be a level. Weight in a distant band can pull a mark far out, and the centre too.", "Densities of states are of both spins, and are converged to about 5%, except beside narrow peaks and in dips. Those at the Fermi level are averaged over about 0.1 eV, so beside a steep edge they take in its tail.", "The rest of the states lies in shells that aren't named, such as most elements' outer s, or in no orbital, as between the atoms. Most metals' empty p shells aren't projected on, so their neighbours' counts and shares take in part of that weight.", "The empty d shell of Sr is projected on for the shares, and not for the counts.", "The d shell of Sr is wide enough to take in part of the neighbours' states, so its weight at the Fermi level can be too high.", "The remaining notes are on the crystal's structure and ground state.", "r²SCAN can give a metal moments that are too large, or that the real one lacks, and can choose the wrong order."], "caution": "The crystal's structure or ground state is in some doubt; see the notes after the results.", "structure": {"cell": {"a": 7.443, "c": 8.356}, "sites": [["Sr", "2b", 0, 0, 0.25], ["Mn", "2c", "1/3", "2/3", 0.25], ["Al", "6h", 0.5283, 0.0566, 0.25], ["Al", "12k", 0.2099, 0.4198, 0.0207]], "relaxed_in": "r²SCAN", "starting_structure": "a guess, made by putting other elements into a known structure and scaling its cell"}, "values": {"filled_shells": {"Mn 3d": {"electrons_per_atom": 6.2, "centre_eV": -1.88, "lower_mark_eV": -3.7, "upper_mark_eV": -0.5}, "Al 3p": {"electrons_per_atom": 2.2, "centre_eV": -3.59, "lower_mark_eV": -7.9, "upper_mark_eV": -0.7}}, "states_at_the_fermi_level_per_eV_per_atom": 0.38, "mean_states_per_eV_per_atom_in_ranges_from_the_fermi_level": {"−1.5 to 0 eV": 0.49, "−0.3 to 0 eV": 0.44, "0 to 0.3 eV": 0.37, "0 to 1.5 eV": 0.4}, "shares_at_the_fermi_level_percent": {"Al 3p": 57, "Mn 3d": 20, "Sr 4d": 4, "the rest": 19}, "states_at_the_fermi_level_per_eV_per_atom_of_its_element": {"Sr 4d": 0.17, "Mn 3d": 0.83, "Al 3p": 0.26}}, "ground_state": {"method": "r²SCAN", "program": "our DFT code", "energy_above_hull_meV_per_atom": 52, "magnetic_order": "antiferromagnetic"}, "notes_on_the_results": {"notes": ["Within 1.5 eV of the Fermi level the density of states, per eV and atom and averaged over about 0.1 eV, is highest (0.63) at +1.45 eV. Within 1.5 eV of the Fermi level it is lowest (0.24) at +0.85 eV.", "The remaining notes are on the crystal's structure and ground state.", "In its magnetic order, a distortion shifts atoms by up to 0.07 Å, which is averaged out in the structure that is given."]}, "run_times": {"this_property": ["Our DFT code, r²SCAN single point with density of states, 2 runs (44 atoms, 108 k-points, 400-point k-mesh for the density of states, spin-polarised): 2.9 to 3.5 min each on 16 vCPUs (AMD EPYC).", "Of these, the runs added for the analysis of the shells (methods run: r²SCAN) used 57 vCPU-minutes.", "Of these, the runs added for the analysis of the Fermi level (methods run: r²SCAN) used 47 vCPU-minutes.", "A calculation may also rest on runs that weren't added for it."]}}